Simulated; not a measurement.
{"series": "Local modes of v_C–H_i(+1) across hosts", "what_changes": "the host", "about": "These values are gathered from the members' own records, and the series may have further members that aren't given here. A pair of members is compared in the methods that have both. The methods disagree on it if two put it in opposite orders, each by more than any stated margin, and it's otherwise too close to tell if one is within that margin. Signs are counted likewise. A percentage is null where the mean size is within the margin. Agreement between methods doesn't show that they're right.", "quantities": [{"quantity": "the harmonic wavenumber of the highest local vibrational mode of the defect's light atoms and their neighbours, in cm⁻¹", "methods_and_checks": ["Plane-wave PAW DFT in VASP, by finite displacements, in cells of 64 to 224 sites. Each method relaxes the defect itself, on one fixed lattice. A mode counts as local only outside the host's phonon bands, so a defect with none may still vibrate faster than one whose mode lies in a gap between them. Another method's value is for the mode that is highest in r²SCAN, though it may not be that method's own highest. It's r²SCAN's value times their ratio, which may be from a smaller cell or fewer k-points. A small v is a vacancy. For modes of H, r²SCAN passed a check against 43 measured lines, mostly stretches, in Si, Ge, III–V and II–VI compounds and oxides. Taking the anharmonic fundamental where one is given, it was 3.3% off on average and 12% at worst, and its changes between defects in one host were 15% off, with the right sign in all 61 that were over 3%. Ten of those stretches have only a harmonic value, which was 5% too high on average. With the same anharmonic shifts, HSE06 was about 4% off (mostly too high), PBEsol 6% (mostly too low) and RPBE 3%."], "members": [{"member": "3C-SiC", "note": "In r²SCAN it lies 57% above the host's phonon bands. The light atom with the largest share is H (94%), which is nearest to Si at 1.61 Å and Si at 1.69 Å.", "r²SCAN": 1516.0, "HSE06": 1493.0, "PBEsol": 1572.0, "RPBE": 1553.0}, {"member": "4H-SiC", "note": "In r²SCAN it lies 70% above the host's phonon bands. The light atom with the largest share is H (95%), which is nearest to Si at 1.57 Å and Si at 1.74 Å. It's sensitive to the cell's size.", "r²SCAN": 1622.0, "PBEsol": 1637.0, "RPBE": 1637.0}], "agreement": {"margin": 10.0, "all methods": {"on_each_member's_sign": {"agree": 2, "disagree": 0}, "on_each_pair's_order": {"agree": 1, "disagree": 0}}, "PBEsol against r²SCAN": {"on_each_member's_sign": {"agree": 2, "disagree": 0}, "on_each_pair's_order": {"agree": 1, "disagree": 0}, "mean_difference": 35.5, "mean_absolute_difference_as_percent_of_the_mean_size": 2.3, "mean_absolute_difference_in_changes_between_members_as_percent_of_their_mean_size": 38.7}, "RPBE against r²SCAN": {"on_each_member's_sign": {"agree": 2, "disagree": 0}, "on_each_pair's_order": {"agree": 1, "disagree": 0}, "mean_difference": 26.0, "mean_absolute_difference_as_percent_of_the_mean_size": 1.7, "mean_absolute_difference_in_changes_between_members_as_percent_of_their_mean_size": 20.8}}}]}